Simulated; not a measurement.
{"property": "nucleation of a metal on a surface: a small cluster, flat against heaped", "metal": "Mg", "atoms": 2, "substrate": "monolayer WSe₂", "series": ["Mg clusters on monolayer WSe₂, by the number of atoms", "Clusters of 2 atoms on monolayer WSe₂, by the metal", "Clusters of 2 Mg atoms, by the substrate"], "slab": "It's one free-standing layer. Its cell has 48 atoms.", "method": "Plane-wave PAW DFT, with a dipole correction, a 2×2 k-mesh and 0.03 eV of Gaussian smearing, from which the energies are extrapolated to none. r²SCAN+rVV10 (cutoff 450 eV) chose the structures. PBEsol (420 eV) and rev-vdW-DF2 (420 eV) relaxed those again wherever they give a value, with no wider search. Each of these has its own lattice constant. HSE06+D3(BJ) (420 eV) gives single points on r²SCAN+rVV10's structures. In the DFT code each final energy had a search for lower electronic states with collinear spins, which doesn't try every magnetic order. There is no spin–orbit, zero-point or thermal term, and no vibrations were calculated. The free atom is in each method's lowest state, which needn't be the real atom's.", "search": "The learned potentials PET-MAD-S v1.6.0 and PET-OMat-S v1.0.0 (with D3) and a third one relaxed 350 random, grown and altered starts, and any that split or came within 4.3 Å of its periodic image was dropped. r²SCAN+rVV10 at 450 eV on a 1×1 k-mesh shifted off Γ began to relax 14 of their low structures, and went on with 8, of which 5 had the full settings. A potential also chose some of the relaxations' steps, but every structure here ends on DFT's own forces (at most 0.06 eV/Å, or 0.08 in the other relaxed methods).", "definitions": "A cluster is heaped if an atom sits on top of others, or stands over 1.2 Å above one and clearly further from the slab, so an upright one counts. Any other is called flat, and can be tilted, puckered or even three-dimensional. Either may be a saddle. One under which a bond of the slab has parted counts apart, as reacted. Reactions, alloying and defects weren't searched for. But for their difference, the energies are of the lower of flat and heaped, and a positive binding is a gain.", "known_errors": "This method missed our own marks against measurements. In r²SCAN+rVV10, dimers' binding on metals had a median error of 47% (0.09 eV; always guessing the measured median gives 34%), too strong in 6 of 14, with the right sign in 10 of 11 changes over 0.1 eV. Lone atoms' binding, nearly all on metals, had a median error of 26% (0.53 eV; always guessing the measured median gives 15%), too strong in 21 of 26, with the right sign in 48 of 62 changes over 0.1 eV. Whether the flat cluster of six is the lower gave the observed wetting in 50 of 59 pairs, and wrongly said 'wets' in 9 and 'does not wet' in 0, while guessing that metals alone are wetted gets 50. No nitride, silica or passivated face was among these. A search of twice the effort from another seed, on 25 random pairs of this sort, ended over 0.1 eV lower for 8 of 129 structures and as much higher for 1 (by at most 1.2 eV, or 11% of that one's binding against free atoms). It found 6 forms that the first hadn't, and missed 3. With a denser mesh (and a metal one layer thicker) or a wider sheet, the binding per atom of 12 clusters of four against free atoms moved by at most 0.09 eV (2%). Heaped less flat moved by at most 0.11 eV (10% of its mean size), but for one case whose new search missed the lowest heap, by 2.0 eV.", "doubts": ["Some of these results are doubtful; see the notes after them."], "energies_eV": {"heaped less flat, for the whole cluster (positive if flat is lower)": {"r²SCAN+rVV10": 0.29, "PBEsol": 0.33, "rev-vdW-DF2": 0.29, "HSE06+D3(BJ)": 0.38}, "binding per atom, against lone adatoms": {"r²SCAN+rVV10": 0.18, "PBEsol": 0.18, "rev-vdW-DF2": 0.11}, "binding of the last atom, against a lone adatom": {"r²SCAN+rVV10": 0.37, "PBEsol": 0.36, "rev-vdW-DF2": 0.22}, "energy per atom over the bulk metal": {"r²SCAN+rVV10": 1.37, "PBEsol": 1.23, "rev-vdW-DF2": 1.0}, "binding per atom, against free atoms": {"r²SCAN+rVV10": 0.44, "PBEsol": 0.48, "rev-vdW-DF2": 0.37, "HSE06+D3(BJ)": 0.57}}, "agreement_on_the_sign": {"heaped less flat, for the whole cluster (positive if flat is lower)": "all 4 methods agree", "binding per atom, against lone adatoms": "all 4 methods agree"}, "changes_of_form": ["Of the heaped structures that r²SCAN+rVV10 followed, 3 became flat. So the one that is given may be barely stable, or a saddle."], "structures_in_r²SCAN+rVV10": {"surface_cell_ang": [[13.2, 0.0], [6.6, 11.43]], "flat": {"shape": "a line", "raised_atoms": 0, "distances_between_neighbours_ang": [3.13], "each_atom's_nearest_in_the_slab_ang": ["Se 3.00, Se 3.06, Se 3.15", "Se 2.99, Se 3.07, Se 3.15"], "heights_over_the_clean_slab's_highest_atom_but_H_ang": [2.42, 2.42], "largest_move_of_a_slab_atom_but_H_ang": 0.03, "bader_charge_e": 1.01, "atoms'_Hirshfeld_moments_muB": [0.0, 0.0], "moment_of_the_cell_muB": 0.0, "highest_filled_and_lowest_empty_level_on_the_mesh_from_the_vacuum_eV": [-4.03, -3.32], "binding_within_the_cluster_lifted_off_and_frozen_eV": 0.08, "binding_of_that_frozen_cluster_to_the_slab_eV": 0.81, "distance_to_its_periodic_image_ang": 10.1, "atoms_from_its_middle_ang": ["Mg 0.78 -1.36 0.00", "Mg -0.78 1.36 0.00"], "nearest_slab_atoms_ang": ["Se 0.72 2.33 -2.40", "Se 2.38 -0.54 -2.40", "Se -0.95 -0.55 -2.40", "Se -2.58 2.32 -2.40", "Se 0.72 -3.40 -2.40"]}, "heaped": {"shape": "a line", "raised_atoms": 1, "distances_between_neighbours_ang": [3.21], "each_atom's_nearest_in_the_slab_ang": ["Se 5.65", "Se 2.88, Se 2.88, Se 2.88"], "heights_over_the_clean_slab's_highest_atom_but_H_ang": [5.38, 2.18], "largest_move_of_a_slab_atom_but_H_ang": 0.03, "bader_charge_e": 0.76, "atoms'_Hirshfeld_moments_muB": [0.0, 0.0], "moment_of_the_cell_muB": 0.0, "highest_filled_and_lowest_empty_level_on_the_mesh_from_the_vacuum_eV": [-3.8, -3.19], "binding_within_the_cluster_lifted_off_and_frozen_eV": 0.11, "binding_of_that_frozen_cluster_to_the_slab_eV": 0.5, "distance_to_its_periodic_image_ang": 13.2, "atoms_from_its_middle_ang": ["Mg -0.08 -0.02 1.60", "Mg 0.08 0.02 -1.60"], "nearest_slab_atoms_ang": ["Se -1.58 0.98 -3.75", "Se 0.08 -1.90 -3.75", "Se 1.74 0.98 -3.75"]}}, "states_in_HSE06+D3(BJ)": {"flat": {"moment_of_the_cell_muB": 0.0, "highest_filled_and_lowest_empty_level_on_the_mesh_from_the_vacuum_eV": [-4.1, -3.11]}, "heaped": {"moment_of_the_cell_muB": 0.0, "highest_filled_and_lowest_empty_level_on_the_mesh_from_the_vacuum_eV": [-3.91, -3.04]}, "clean slab": {"band_edges_from_the_vacuum_on_a_3x3_mesh_through_Gamma_eV": [-5.48, -3.44]}, "D3's_part_of_heaped_less_flat_which_can_jump_with_coordination_eV": 0.22}, "lone_adatom": {"binding_against_the_free_atom_eV": {"r²SCAN+rVV10": 0.26, "PBEsol": 0.3, "rev-vdW-DF2": 0.26}, "in_r²SCAN+rVV10": {"each_atom's_nearest_in_the_slab_ang": ["Se 3.09, Se 3.09, Se 3.09"], "heights_over_the_clean_slab's_highest_atom_but_H_ang": [2.44], "largest_move_of_a_slab_atom_but_H_ang": 0.02, "bader_charge_e": 0.48, "atoms'_Hirshfeld_moments_muB": [0.0], "moment_of_the_cell_muB": 0.0, "highest_filled_and_lowest_empty_level_on_the_mesh_from_the_vacuum_eV": [-4.45, -3.4]}}, "free_atom's_unpaired_electrons": {"r²SCAN+rVV10": 0.0, "PBEsol": 0.0, "rev-vdW-DF2": 0.0, "HSE06+D3(BJ)": 0.0}, "bulk_metal_cohesive_energy_eV": {"r²SCAN+rVV10": 1.82, "PBEsol": 1.72, "rev-vdW-DF2": 1.37}, "clean_slab_in_r²SCAN+rVV10": {"band_edges_from_the_vacuum_on_a_3x3_mesh_through_Gamma_eV": [-5.35, -3.64]}, "notes_on_the_results": {"doubts": ["The program questioned the state or energy of the lone adatom in HSE06+D3(BJ) (dispersion_reference_change)."]}, "run_times": ["relaxations with a learned potential, and not DFT, 6 runs (49 to 50 atoms): 1 to 3 s each on one shared H100.", "search for a cluster's structures on the learned potential PET-MAD-S v1.6.0, 2 runs (49 to 50 atoms): 61 to 173 s each on 8 vCPUs (AMD EPYC).", "search for a cluster's structures on the learned potential PET-OMat-S v1.0.0, 2 runs (49 to 50 atoms): 46 to 143 s each on 8 vCPUs (AMD EPYC).", "r²SCAN+rVV10 points of a first look at a cluster, in the DFT code, 11 runs (49 to 50 atoms): 30 to 425 s each on 8 vCPUs (AMD EPYC, AMD EPYC 9755, Intel Xeon).", "r²SCAN+rVV10 points of a first look at a cluster (first steps chosen on PET-MAD-S v1.6.0, corrected to them), in the DFT code, 4 runs (49 to 50 atoms): 100 to 363 s each on 8 vCPUs (AMD EPYC 9755, Intel Xeon).", "r²SCAN+rVV10 points of a first look at a cluster (first steps chosen on PET-OMat-S v1.0.0, corrected to them), in the DFT code, 7 runs (49 to 50 atoms): 57 to 235 s each on 8 vCPUs (AMD EPYC, AMD EPYC 9755, Intel Xeon).", "r²SCAN+rVV10 points that relax a cluster (first steps chosen on PET-OMat-S v1.0.0, corrected to them), in the DFT code, 6 runs (49 to 50 atoms): 32 to 163 s each on 8 vCPUs (AMD EPYC, AMD EPYC 9755, Intel Xeon).", "r²SCAN+rVV10 points that relax a cluster (first steps chosen on PET-MAD-S v1.6.0, corrected to them), in the DFT code, 2 runs (49 to 50 atoms): 68 to 107 s each on 8 vCPUs (AMD EPYC, AMD EPYC 9755).", "r²SCAN+rVV10 points that relax a cluster, in the DFT code, 3 runs (49 to 50 atoms): 41 to 136 s each on 8 vCPUs (AMD EPYC 9755, Intel Xeon).", "r²SCAN+rVV10 points that relax a cluster, with the search for lower states (first steps chosen on PET-OMat-S v1.0.0, corrected to them), in the DFT code, 5 runs (49 to 50 atoms): 388 to 1,604 s each on 16 vCPUs (AMD EPYC 9755, Intel Xeon).", "r²SCAN+rVV10 points that relax a cluster, with the search for lower states, in the DFT code, 2 runs (49 to 50 atoms): 440 to 1,047 s each on 16 vCPUs (Intel Xeon, Intel Xeon 6975P-C).", "PBEsol points that relax a cluster, with the search for lower states (first steps chosen on PET-OMat-S v1.0.0, corrected to them), in the DFT code (50 atoms): 149 s on 16 vCPUs (Intel Xeon).", "rev-vdW-DF2 points that relax a cluster, with the search for lower states (first steps chosen on PET-OMat-S v1.0.0, corrected to them), in the DFT code (50 atoms): 225 s on 16 vCPUs (AMD EPYC).", "HSE06+D3(BJ) single point of a cluster on its slab, with the search for lower states, in the DFT code, 2 runs (50 atoms): 55 to 61 s each on one H100.", "r²SCAN+rVV10 single points of a cluster lifted off its slab, with the search for lower states, in the DFT code, 2 runs (2 atoms): 41 to 56 s each on 8 vCPUs (AMD EPYC, Intel Xeon).", "PBEsol points that relax a cluster, with the search for lower states, in the DFT code, 2 runs (49 to 50 atoms): 58 to 328 s each on 16 vCPUs (AMD EPYC, Intel Xeon).", "rev-vdW-DF2 points that relax a cluster, with the search for lower states, in the DFT code, 2 runs (49 to 50 atoms): 153 to 306 s each on 16 vCPUs (AMD EPYC, Intel Xeon).", "r²SCAN+rVV10 scan of a sheet's lattice constant in the DFT code (3 atoms): 15 s on 8 vCPUs (AMD EPYC).", "r²SCAN+rVV10 relaxation of a clean slab (48 atoms): 223 s on 16 vCPUs (AMD EPYC).", "test of whether clusters break a slab's bonds, on the learned potential PET-MAD-S v1.6.0 (52 atoms): 41 s on 4 vCPUs (Intel Xeon).", "test of whether clusters break a slab's bonds, on the learned potential PET-OMat-S v1.0.0 (52 atoms): 39 s on 4 vCPUs (Intel Xeon).", "drawing of a cluster's random starts, 14 runs (49 to 54 atoms): 2 to 4 s each on 4 vCPUs (AMD EPYC, Intel Xeon).", "PBEsol scan of a sheet's lattice constant in the DFT code (3 atoms): 18 s on 8 vCPUs (AMD EPYC).", "PBEsol relaxation of a clean slab, 2 runs (48 atoms): 10 to 51 s each on 16 vCPUs (AMD EPYC).", "rev-vdW-DF2 scan of a sheet's lattice constant in the DFT code (3 atoms): 22 s on 8 vCPUs (AMD EPYC).", "rev-vdW-DF2 relaxation of a clean slab, 2 runs (48 atoms): 14 to 85 s each on 16 vCPUs (AMD EPYC).", "HSE06+D3(BJ) single point of a cluster on its slab, with the search for lower states, in the DFT code (49 atoms): 750 s on 32 vCPUs (AMD EPYC).", "r²SCAN+rVV10 single point of a clean slab, with the search for lower states, in the DFT code (48 atoms): 201 s on 16 vCPUs (AMD EPYC).", "r²SCAN+rVV10 states of a free atom in the DFT code (1 atoms): 36 s on 8 vCPUs (AMD EPYC).", "r²SCAN+rVV10 relaxation of a bulk metal in the DFT code (2 atoms): 15 s on 8 vCPUs (AMD EPYC).", "r²SCAN+rVV10 single point of a clean slab, for its band edges, in the DFT code (48 atoms): 7 s on one H200.", "PBEsol single point of a clean slab, with the search for lower states, in the DFT code (48 atoms): 54 s on 16 vCPUs (AMD EPYC).", "PBEsol states of a free atom in the DFT code (1 atoms): 6 s on 8 vCPUs (AMD EPYC).", "PBEsol relaxation of a bulk metal in the DFT code (2 atoms): 7 s on 8 vCPUs (AMD EPYC).", "rev-vdW-DF2 single point of a clean slab, with the search for lower states, in the DFT code (48 atoms): 63 s on 16 vCPUs (AMD EPYC).", "rev-vdW-DF2 states of a free atom in the DFT code (1 atoms): 15 s on 8 vCPUs (AMD EPYC).", "rev-vdW-DF2 relaxation of a bulk metal in the DFT code (2 atoms): 13 s on 8 vCPUs (AMD EPYC).", "HSE06+D3(BJ) single point of a clean slab, with the search for lower states, in the DFT code (48 atoms): 40 s on one H200.", "HSE06+D3(BJ) states of a free atom in the DFT code (1 atoms): 37 s on 8 vCPUs (AMD EPYC 9755).", "HSE06+D3(BJ) single point of a clean slab, for its band edges, in the DFT code (48 atoms): 12 s on one H200."]}